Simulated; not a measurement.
{"material": "Pm-3m CsHgF₃(110) on F-43m VFeSb(110)", "family": "junctions of semiconductors and insulators", "design": {"substrate": "VFeSb", "film": "CsHgF3", "fit": 1}, "method": "One abrupt interface between two stoichiometric slabs in vacuum, at 0 K, with the film strained to the substrate. Indices are on the axes of each space group's standard setting. Each crystal was relaxed beforehand in r²SCAN+rVV10 in VASP. The learned potential PET-MAD ranked its faces and endings, and with D3 chose the arrangement, and but for magnetic metals and some other magnets set the film's thinning and inner displacements and each slab's far face, which DFT holds as they are. r²SCAN+rVV10 in our DFT code (PAW, 480 eV, dipole correction) relaxed up to 6 Å on each side of the interface, and the same atoms of each slab alone, for up to three pairs of endings. The values are those of the pair with the highest work of separation less the cost of its two cuts, which is the potential's less what the bare slabs gain in DFT. Band edges are those of the unstrained bulk crystals in HSE06, plus any spin–orbit shift from r²SCAN in VASP, lined up by the atoms' potentials in each slab's middle, and followed to the interface along any field there.", "check_against_measurements": {"summary": "The valence offsets were compared with published measurements on 103 pairs, whatever face was measured, and the conduction offsets on 40, many of them derived from measured gaps. They were 0.91 and 0.93 eV off (root mean square). Half of the valence offsets were within 0.38 eV, but 19 missed by over 1 eV, and the worst by 3.9 eV. Sorted afterwards, those with a face that is said to be made neutral by a partly filled plane, or with a warning of a field, did no better than predicting no change, and those with a gap of over 6 eV were about 1.2 eV off. The work and the dipole are unchecked. About a fifth of the library was added after this comparison: most of its magnets, ordered alloys and semimetals, every crystal of over 24 atoms, and those with Pr, Nd or a noble gas.", "properties": {"valence offset": {"bar": "missed, with a mean error in a change of 0.92 eV, against a bar of 0.35 and 1.76 for predicting no change", "least_change_taken_as_resolved": "0.95 eV"}, "conduction offset": {"bar": "missed, with a mean error in a change of 0.70 eV, against a bar of 0.35 and 1.42 for predicting no change", "least_change_taken_as_resolved": "0.95 eV"}}}, "known_limit": "Our DFT code often warns that a k-mesh, which is shifted off Γ, lacks the crystal's symmetry. For 107 bulk crystals with that warning, the HSE06 gaps were within 0.1 eV of VASP's. Its effect on the slabs is untested.", "warnings": ["Nothing tests how far the two crystals would react in time, or whether this interface could be grown. Other faces, endings or oxygen contents can give very different values."], "caution": "Some of these results are doubtful; see the notes after them.", "substrate": {"formula": "VFeSb", "space_group": "F-43m", "lattice_lengths_A": [5.738, 5.738, 5.738], "face": "(110)", "cells_in_the_ending": 1, "outer_planes_before_relaxing": "VFeSb, VFeSb at 2.0 Å", "on_the_relaxed_bare_face": "each element's outermost atom lies at a depth of 0.0 Å for Sb, 0.4 Å for Fe and 0.5 Å for V", "hse06_gap_eV": 1.44, "r2scan_rvv10_gap_without_spin_orbit_coupling_eV": 0.6, "spin_orbit_coupling_included": true, "bare_ionisation_energy_eV": 4.92, "bare_electron_affinity_eV": 3.47}, "film": {"formula": "CsHgF3", "space_group": "Pm-3m", "lattice_lengths_A": [4.573, 4.573, 4.573], "face": "(110)", "cells_in_the_ending": 1, "outer_planes_before_relaxing": "F, CsHgF at 1.6 Å (the cut goes through a plane of F₂, and leaves it partly filled, with F)", "on_the_relaxed_bare_face": "each element's outermost atom lies at a depth of 0.0 Å for F, 1.2 Å for Hg and 1.2 Å for Cs", "note": "The lattice lengths are the unstrained crystal's, and the bare levels the strained film's.", "hse06_gap_eV": 2.33, "r2scan_rvv10_gap_without_spin_orbit_coupling_eV": 1.19, "spin_orbit_coupling_included": true, "bare_ionisation_energy_eV": 7.45, "bare_electron_affinity_eV": 5.12}, "fit": "3 cells of CsHgF₃(110) on 4 of VFeSb(110), with [1-11] along [1-10], in 93.1 Å² and 237 atoms; the film is strained by +2.5% and +2.5% in the plane and −2.6% along its normal", "values": {"valence_offset_eV": -1.32, "conduction_offset_eV": -0.44, "work_of_separation_J_per_m2": 2.33, "shortest_distance_across_A": 1.79, "interface_dipole_eV": 1.21, "alignment": "staggered (type II), with the lower conduction edge in CsHgF₃ and the higher valence edge in VFeSb"}, "standard_errors": {"valence_offset_eV": 0.2, "conduction_offset_eV": 0.2, "interface_dipole_eV": 0.2}, "definitions": {"valence_offset_eV": "The film's valence edge less the substrate's.", "conduction_offset_eV": "The film's conduction edge less the substrate's.", "work_of_separation_J_per_m2": "The energy to part the interface into two relaxed slabs, with the film still strained.", "shortest_distance_across_A": "The shortest distance between an atom of the substrate and one of the film.", "interface_dipole_eV": "How far joining raises the film's levels against the substrate's, from where a common vacuum level puts them.", "standard_errors": "Rough allowances for tied endings, a field in a slab, charge in r²SCAN's bands or a semimetal's gap on the k-mesh. They aren't statistical, and leave out the method's own error."}, "search": ["the learned potential PET-MAD, with D3's dispersion, relaxed 32 placings, and has a work of separation of 2.21 J/m² for this one", "VFeSb ends, before relaxing and in one cell of its face, in VFeSb, VFeSb at 2.0 Å", "CsHgF₃ ends, before relaxing and in one cell of its face, in F, CsHgF at 1.6 Å (the cut goes through a plane of F₂, and leaves it partly filled, with F)"], "other_endings": [], "bonding": "shortest distance across 1.79 Å (F–V, the film's atom first); contacts within 1.17 times their covalent radii and 0.7 Å of both atoms' shortest: F–V 6.4 per nm² at 1.79–2.44 Å, F–Fe 3.2 per nm² at 2.00–2.02 Å, Hg–Fe 2.1 per nm² at 2.56–2.66 Å, Hg–V 1.1 per nm² at 2.72 Å, Cs–Sb 1.1 per nm² at 3.91 Å", "structure": {"cell_A": [[8.115, 0.0, 0.0], [0.0, 11.477, 0.0], [0.0, 0.0, 57.6]], "symbols": "V Fe Sb V Fe Sb V Fe Sb V Fe Sb V Fe Sb V Fe Sb V Fe Sb V Fe Sb V Fe Sb V Fe Sb V Fe Sb V Fe Sb V Fe Sb V Fe Sb V Fe Sb V Fe Sb V Fe Sb V Fe Sb V Fe Sb V Fe Sb V Fe Sb V Fe Sb V Fe Sb V Fe Sb V Fe Sb V Fe Sb V Fe Sb V Fe Sb V Fe Sb V Fe Sb V Fe Sb V Fe Sb V Fe Sb V Fe Sb V Fe Sb V Fe Sb V Fe Sb V Fe Sb V Fe Sb V Fe Sb V Fe Sb V Fe Sb V Fe Sb V Fe Sb F Cs Hg F F F Cs Hg F F F Cs Hg F F F Cs Hg F F F Cs Hg F F F Cs Hg F F F Cs Hg F F F Cs Hg F F F Cs Hg F F F Cs Hg F F F Cs Hg F F F Cs Hg F F F Cs Hg F F F Cs Hg F F F Cs Hg F F F Cs Hg F F F Cs Hg F F F Cs Hg F F F Cs Hg F F F Cs Hg F F F Cs Hg F F", "substrate_atoms": 132, "positions_from_the_learned_potential_A": [[8.11, 11.33, 7.41], [2.03, 4.2, 7.41], [8.11, 2.68, 6.98], [2.03, 2.85, 9.11], [8.11, 1.35, 9.19], [2.03, 11.45, 9.32], [0.0, 11.43, 11.31], [2.03, 4.27, 11.32], [8.11, 2.83, 11.21], [2.03, 2.87, 13.29], [0.0, 1.43, 13.29], [2.03, 0.0, 13.29], [0.0, 0.0, 15.31], [2.03, 4.3, 15.31], [0.0, 2.87, 15.31], [2.03, 2.87, 17.34], [0.0, 1.43, 17.34], [2.03, 0.0, 17.34], [0.0, 0.0, 19.37], [2.03, 4.3, 19.37], [0.0, 2.87, 19.37], [2.03, 2.87, 21.4], [0.0, 1.43, 21.4], [2.03, 0.0, 21.4], [8.1, 11.47, 23.41], [2.04, 4.27, 23.38], [0.0, 2.86, 23.43], [2.02, 2.91, 25.48], [8.06, 1.42, 25.47], [2.01, 0.04, 25.38], [0.05, 11.22, 27.41], [2.0, 4.34, 27.28], [0.01, 2.9, 27.45], [8.11, 5.59, 7.41], [2.03, 9.94, 7.41], [8.11, 8.42, 6.98], [2.03, 8.59, 9.11], [8.11, 7.09, 9.19], [2.03, 5.71, 9.32], [0.0, 5.7, 11.31], [2.03, 10.01, 11.32], [8.11, 8.56, 11.21], [2.03, 8.61, 13.29], [0.0, 7.17, 13.29], [2.03, 5.74, 13.29], [0.0, 5.74, 15.31], [2.03, 10.04, 15.31], [0.0, 8.61, 15.31], [2.03, 8.61, 17.34], [0.0, 7.17, 17.34], [2.03, 5.74, 17.34], [0.0, 5.74, 19.37], [2.03, 10.04, 19.37], [0.0, 8.61, 19.37], [2.03, 8.61, 21.4], [0.0, 7.17, 21.4], [2.03, 5.74, 21.4], [8.09, 5.75, 23.4], [2.05, 10.03, 23.4], [0.0, 8.62, 23.42], [2.02, 8.62, 25.47], [8.1, 7.18, 25.43], [1.98, 5.77, 25.32], [0.04, 5.68, 27.54], [2.05, 10.07, 27.37], [0.06, 8.44, 27.62], [4.06, 11.33, 7.41], [6.09, 4.2, 7.41], [4.06, 2.68, 6.98], [6.09, 2.85, 9.11], [4.06, 1.35, 9.19], [6.08, 11.45, 9.32], [4.06, 11.43, 11.31], [6.08, 4.27, 11.32], [4.06, 2.83, 11.21], [6.09, 2.87, 13.29], [4.06, 1.43, 13.29], [6.09, 0.0, 13.29], [4.06, 0.0, 15.31], [6.09, 4.3, 15.31], [4.06, 2.87, 15.31], [6.09, 2.87, 17.34], [4.06, 1.43, 17.34], [6.09, 0.0, 17.34], [4.06, 0.0, 19.37], [6.09, 4.3, 19.37], [4.06, 2.87, 19.37], [6.09, 2.87, 21.4], [4.06, 1.43, 21.4], [6.09, 0.0, 21.4], [4.06, 11.45, 23.4], [6.09, 4.29, 23.43], [4.06, 2.83, 23.46], [6.12, 2.82, 25.48], [4.06, 1.43, 25.54], [6.05, 11.46, 25.42], [3.91, 11.38, 27.49], [6.22, 4.46, 27.7], [4.11, 3.05, 27.39], [4.06, 5.59, 7.41], [6.09, 9.94, 7.41], [4.06, 8.42, 6.98], [6.09, 8.59, 9.11], [4.06, 7.09, 9.19], [6.08, 5.71, 9.32], [4.06, 5.7, 11.31], [6.08, 10.01, 11.32], [4.06, 8.56, 11.21], [6.09, 8.61, 13.29], [4.06, 7.17, 13.29], [6.09, 5.74, 13.29], [4.06, 5.74, 15.31], [6.09, 10.04, 15.31], [4.06, 8.61, 15.31], [6.09, 8.61, 17.34], [4.06, 7.17, 17.34], [6.09, 5.74, 17.34], [4.06, 5.74, 19.37], [6.09, 10.04, 19.37], [4.06, 8.61, 19.37], [6.09, 8.61, 21.4], [4.06, 7.17, 21.4], [6.09, 5.74, 21.4], [4.08, 5.72, 23.42], [6.08, 10.05, 23.39], [4.07, 8.58, 23.45], [6.16, 8.6, 25.52], [4.06, 7.1, 25.45], [6.13, 5.7, 25.49], [3.96, 5.82, 27.32], [6.17, 9.96, 27.33], [4.07, 8.54, 27.52], [4.22, 9.35, 50.62], [6.77, 10.42, 49.38], [2.85, 10.32, 49.42], [1.23, 8.6, 49.32], [1.48, 11.29, 48.09], [4.24, 9.33, 47.67], [1.51, 8.41, 46.25], [0.18, 0.74, 46.23], [7.01, 10.25, 46.25], [4.17, 9.39, 44.67], [1.46, 11.31, 44.67], [6.87, 10.35, 43.1], [2.81, 10.35, 43.1], [1.46, 8.44, 43.1], [1.46, 11.31, 41.52], [4.17, 9.39, 41.52], [1.46, 8.44, 39.95], [0.11, 0.79, 39.95], [6.87, 10.35, 39.95], [4.17, 9.39, 38.37], [1.46, 11.31, 38.37], [6.87, 10.35, 36.8], [2.81, 10.35, 36.8], [1.46, 8.44, 36.8], [1.46, 11.31, 35.22], [4.17, 9.39, 35.22], [1.47, 8.45, 33.78], [0.11, 0.81, 33.6], [6.92, 10.43, 33.77], [4.28, 9.42, 32.15], [1.5, 11.26, 31.85], [6.85, 10.11, 30.98], [2.14, 10.21, 29.9], [1.16, 8.29, 30.86], [5.41, 11.14, 28.72], [6.93, 1.7, 50.62], [1.36, 2.77, 49.38], [5.55, 2.67, 49.42], [3.93, 0.95, 49.32], [4.18, 3.64, 48.09], [6.94, 1.68, 47.67], [4.21, 0.76, 46.25], [2.88, 4.57, 46.23], [1.6, 2.6, 46.25], [6.87, 1.74, 44.67], [4.17, 3.65, 44.67], [1.46, 2.7, 43.1], [5.52, 2.7, 43.1], [4.17, 0.79, 43.1], [4.17, 3.65, 41.52], [6.87, 1.74, 41.52], [4.17, 0.79, 39.95], [2.81, 4.61, 39.95], [1.46, 2.7, 39.95], [6.87, 1.74, 38.37], [4.17, 3.65, 38.37], [1.46, 2.7, 36.8], [5.52, 2.7, 36.8], [4.17, 0.79, 36.8], [4.17, 3.65, 35.22], [6.87, 1.74, 35.22], [4.17, 0.68, 33.74], [2.86, 4.55, 33.64], [1.57, 2.54, 33.66], [7.04, 1.97, 31.79], [4.38, 3.78, 31.8], [1.78, 2.6, 30.79], [6.1, 3.29, 30.1], [3.5, 1.16, 28.85], [8.03, 0.52, 29.03], [1.52, 5.52, 50.62], [4.06, 6.59, 49.38], [0.14, 6.5, 49.42], [6.64, 4.78, 49.32], [6.89, 7.47, 48.09], [1.53, 5.51, 47.67], [6.92, 4.58, 46.25], [5.59, 8.39, 46.23], [4.31, 6.43, 46.25], [1.46, 5.57, 44.67], [6.87, 7.48, 44.67], [4.17, 6.52, 43.1], [0.11, 6.52, 43.1], [6.87, 4.61, 43.1], [6.87, 7.48, 41.52], [1.46, 5.57, 41.52], [6.87, 4.61, 39.95], [5.52, 8.44, 39.95], [4.17, 6.52, 39.95], [1.46, 5.57, 38.37], [6.87, 7.48, 38.37], [4.17, 6.52, 36.8], [0.11, 6.52, 36.8], [6.87, 4.61, 36.8], [6.87, 7.48, 35.22], [1.46, 5.57, 35.22], [6.89, 4.62, 33.73], [5.53, 8.38, 33.69], [4.17, 6.46, 33.82], [1.42, 5.25, 32.06], [6.69, 7.21, 31.96], [3.77, 6.8, 31.03], [7.96, 6.32, 30.19], [5.29, 5.88, 28.71], [2.47, 5.74, 28.64]], "relaxed_positions_A": [[8.11, 11.33, 7.41], [2.03, 4.2, 7.41], [8.11, 2.68, 6.98], [2.03, 2.85, 9.11], [8.11, 1.35, 9.19], [2.03, 11.45, 9.32], [0.0, 11.43, 11.31], [2.03, 4.27, 11.32], [8.11, 2.83, 11.21], [2.03, 2.87, 13.29], [0.0, 1.43, 13.29], [2.03, 0.0, 13.29], [0.0, 0.0, 15.31], [2.03, 4.3, 15.31], [0.0, 2.87, 15.31], [2.03, 2.87, 17.34], [0.0, 1.43, 17.34], [2.03, 0.0, 17.34], [0.0, 0.0, 19.37], [2.03, 4.3, 19.37], [0.0, 2.87, 19.37], [2.03, 2.87, 21.4], [0.0, 1.43, 21.4], [2.03, 0.0, 21.4], [8.11, 11.47, 23.41], [2.03, 4.28, 23.39], [-0.01, 2.86, 23.43], [2.01, 2.92, 25.47], [8.08, 1.47, 25.51], [2.03, 0.07, 25.41], [0.06, 11.28, 27.44], [1.97, 4.35, 27.28], [-0.01, 2.99, 27.4], [8.11, 5.59, 7.41], [2.03, 9.94, 7.41], [8.11, 8.42, 6.98], [2.03, 8.59, 9.11], [8.11, 7.09, 9.19], [2.03, 5.71, 9.32], [0.0, 5.7, 11.31], [2.03, 10.01, 11.32], [8.11, 8.56, 11.21], [2.03, 8.61, 13.29], [0.0, 7.17, 13.29], [2.03, 5.74, 13.29], [0.0, 5.74, 15.31], [2.03, 10.04, 15.31], [0.0, 8.61, 15.31], [2.03, 8.61, 17.34], [0.0, 7.17, 17.34], [2.03, 5.74, 17.34], [0.0, 5.74, 19.37], [2.03, 10.04, 19.37], [0.0, 8.61, 19.37], [2.03, 8.61, 21.4], [0.0, 7.17, 21.4], [2.03, 5.74, 21.4], [8.09, 5.75, 23.41], [2.04, 10.06, 23.42], [0.0, 8.62, 23.43], [2.01, 8.66, 25.51], [8.12, 7.21, 25.47], [1.99, 5.79, 25.31], [0.1, 5.78, 27.55], [2.05, 10.13, 27.4], [0.05, 8.49, 27.65], [4.06, 11.33, 7.41], [6.09, 4.2, 7.41], [4.06, 2.68, 6.98], [6.09, 2.85, 9.11], [4.06, 1.35, 9.19], [6.08, 11.45, 9.32], [4.06, 11.43, 11.31], [6.08, 4.27, 11.32], [4.06, 2.83, 11.21], [6.09, 2.87, 13.29], [4.06, 1.43, 13.29], [6.09, 0.0, 13.29], [4.06, 0.0, 15.31], [6.09, 4.3, 15.31], [4.06, 2.87, 15.31], [6.09, 2.87, 17.34], [4.06, 1.43, 17.34], [6.09, 0.0, 17.34], [4.06, 0.0, 19.37], [6.09, 4.3, 19.37], [4.06, 2.87, 19.37], [6.09, 2.87, 21.4], [4.06, 1.43, 21.4], [6.09, 0.0, 21.4], [4.06, 11.46, 23.41], [6.08, 4.31, 23.45], [4.06, 2.85, 23.45], [6.09, 2.86, 25.5], [4.07, 1.48, 25.55], [6.07, 11.5, 25.44], [3.96, 11.45, 27.53], [6.14, 4.42, 27.66], [4.05, 3.09, 27.39], [4.06, 5.59, 7.41], [6.09, 9.94, 7.41], [4.06, 8.42, 6.98], [6.09, 8.59, 9.11], [4.06, 7.09, 9.19], [6.08, 5.71, 9.32], [4.06, 5.7, 11.31], [6.08, 10.01, 11.32], [4.06, 8.56, 11.21], [6.09, 8.61, 13.29], [4.06, 7.17, 13.29], [6.09, 5.74, 13.29], [4.06, 5.74, 15.31], [6.09, 10.04, 15.31], [4.06, 8.61, 15.31], [6.09, 8.61, 17.34], [4.06, 7.17, 17.34], [6.09, 5.74, 17.34], [4.06, 5.74, 19.37], [6.09, 10.04, 19.37], [4.06, 8.61, 19.37], [6.09, 8.61, 21.4], [4.06, 7.17, 21.4], [6.09, 5.74, 21.4], [4.08, 5.72, 23.42], [6.09, 10.07, 23.41], [4.08, 8.59, 23.47], [6.16, 8.63, 25.54], [4.06, 7.12, 25.51], [6.14, 5.74, 25.49], [3.94, 5.93, 27.35], [6.16, 10.0, 27.33], [4.07, 8.61, 27.54], [4.2, 9.33, 50.59], [6.75, 10.4, 49.35], [2.83, 10.31, 49.39], [1.21, 8.58, 49.29], [1.46, 11.27, 48.06], [4.22, 9.31, 47.64], [1.49, 8.39, 46.22], [0.16, 0.72, 46.21], [6.99, 10.23, 46.22], [4.15, 9.37, 44.64], [1.44, 11.29, 44.64], [6.85, 10.33, 43.07], [2.79, 10.33, 43.07], [1.44, 8.42, 43.07], [1.44, 11.29, 41.49], [4.15, 9.37, 41.49], [1.44, 8.42, 39.92], [0.09, 0.77, 39.92], [6.85, 10.33, 39.92], [4.15, 9.37, 38.34], [1.44, 11.29, 38.34], [6.85, 10.33, 36.77], [2.79, 10.33, 36.77], [1.44, 8.42, 36.77], [1.44, 11.29, 35.2], [4.15, 9.37, 35.2], [1.43, 8.44, 33.74], [0.07, 0.8, 33.58], [6.84, 10.43, 33.79], [4.21, 9.46, 32.11], [1.43, 11.32, 31.97], [6.87, 10.1, 30.96], [2.25, 10.22, 29.94], [1.2, 8.33, 30.9], [5.44, 11.24, 28.76], [6.91, 1.68, 50.59], [1.34, 2.75, 49.35], [5.53, 2.65, 49.39], [3.91, 0.93, 49.29], [4.16, 3.62, 48.06], [6.92, 1.66, 47.64], [4.19, 0.74, 46.22], [2.86, 4.55, 46.21], [1.58, 2.58, 46.22], [6.85, 1.72, 44.64], [4.15, 3.64, 44.64], [1.44, 2.68, 43.07], [5.5, 2.68, 43.07], [4.15, 0.77, 43.07], [4.15, 3.64, 41.49], [6.85, 1.72, 41.49], [4.15, 0.77, 39.92], [2.79, 4.59, 39.92], [1.44, 2.68, 39.92], [6.85, 1.72, 38.34], [4.15, 3.64, 38.34], [1.44, 2.68, 36.77], [5.5, 2.68, 36.77], [4.15, 0.77, 36.77], [4.15, 3.64, 35.2], [6.85, 1.72, 35.2], [4.15, 0.7, 33.65], [2.85, 4.53, 33.62], [1.54, 2.54, 33.72], [6.96, 1.98, 31.84], [4.3, 3.76, 31.86], [1.73, 2.58, 30.82], [6.09, 3.24, 30.04], [3.59, 1.34, 28.84], [8.02, 0.63, 29.03], [1.5, 5.5, 50.59], [4.04, 6.57, 49.35], [0.12, 6.48, 49.39], [6.62, 4.76, 49.29], [6.87, 7.45, 48.06], [1.51, 5.49, 47.64], [6.9, 4.56, 46.22], [5.57, 8.37, 46.21], [4.29, 6.41, 46.22], [1.44, 5.55, 44.64], [6.85, 7.46, 44.64], [4.15, 6.5, 43.07], [0.09, 6.5, 43.07], [6.85, 4.59, 43.07], [6.85, 7.46, 41.49], [1.44, 5.55, 41.49], [6.85, 4.59, 39.92], [5.5, 8.42, 39.92], [4.15, 6.5, 39.92], [1.44, 5.55, 38.34], [6.85, 7.46, 38.34], [4.15, 6.5, 36.77], [0.09, 6.5, 36.77], [6.85, 4.59, 36.77], [6.85, 7.46, 35.2], [1.44, 5.55, 35.2], [6.86, 4.61, 33.68], [5.48, 8.4, 33.65], [4.13, 6.47, 33.84], [1.39, 5.25, 32.12], [6.65, 7.25, 32.07], [3.74, 6.75, 31.01], [7.92, 6.27, 30.21], [5.33, 5.94, 28.67], [2.34, 5.9, 28.53]], "largest_force_eV_per_A": 0.042}, "notes_on_the_results": {"warnings": ["The slab of VFeSb carries a field, by which its levels are put 0.20 eV lower at the interface than in its middle. The values are less sure for that.", "Alone, the slab of VFeSb has states deep in its gap, as a face that isn't fully reconstructed does. Its bare levels, the dipole and the work may therefore be far from a real surface's, and so may the line-up where the crystals hardly bond.", "CsHgF₃'s bare levels, and so the dipole, are those of its partly filled plane, and may be far from a real surface's. So may the line-up, where the crystals hardly bond.", "In r²SCAN's narrower gaps the two crystals' bands overlap, so charge that passes between them may make the offsets too small.", "The joined cell has rearranged, moving an atom of F in CsHgF₃ by 2.7 Å, and another search could end elsewhere.", "The crystals have begun to react or mix, and the values include that. These atoms have lost at least half of their shortest bonds to their own crystal, and are bonded to the other: 2 Hg of CsHgF₃ (from F to Fe) and 5 F of CsHgF₃ (from Hg to V)."]}, "run_times": ["structure search with the learned potential PET-MAD and D3 (237 atoms): 766 s on 16 vCPUs (AMD EPYC).", "r²SCAN+rVV10 potentials and edges of a bulk crystal in our DFT code, 2 runs (3 to 5 atoms): 5 to 7 s each on 16 vCPUs (AMD EPYC, Intel Xeon).", "HSE06 band edges of a bulk crystal in our DFT code, 2 runs (3 to 5 atoms): 5 to 13 s each on 16 vCPUs (AMD EPYC).", "r²SCAN+rVV10 relaxation of a slab in our DFT code, 3 runs (105 to 237 atoms): 162 to 1,761 s each on 16 vCPUs (Intel Xeon).", "r²SCAN+rVV10 single point of a slab in our DFT code (237 atoms): 380 s on 60 vCPUs (Intel Xeon).", "r²SCAN+rVV10 single point of a slab in our DFT code, 2 runs (105 to 132 atoms): 137 to 172 s each on 16 vCPUs (AMD EPYC, Intel Xeon)."]}